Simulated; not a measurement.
{"material": "amorphous Sr₅₂Si₃₆Y₁₂ oxide", "family": "silicate, aluminate and oxynitride glasses", "design": {"Al": 0, "Mg": 0, "Sr": 52, "La": 0, "Y": 12, "Sc": 0, "Ta": 0, "Ti": 0, "nitrogen": 0}, "nominal_atomic_percent": {"Sr": 21.49, "Si": 14.88, "Y": 4.96, "O": 58.68}, "method": "One small cell of this glass, which a learned potential quenched from the melt. r²SCAN in the DFT code relaxed the atoms without spin, in a cell whose volume the potential had set, and HSE06 was run on the result. A gap lies between a cell's highest filled and lowest empty levels at Γ, so tail and defect states count. The formation energy is from the elements' crystals and O₂ and N₂ molecules, with no correction. The quench is many orders of magnitude faster than any real melt's, and the glass has no hydrogen or pores, so a deposited film may be denser or lighter. This composition may crystallise or unmix when it is really melted.", "check_against_measurements": "None of these values has been checked against measurements.", "atoms_in_the_cell": {"O": 47, "Si": 12, "Sr": 17, "Y": 4}, "shows_crystalline_order": false, "formation_energy_ev_per_atom": -3.268, "r2scan_gap_ev": 4.273, "hse06_gap_ev": 5.323, "relaxation": {"converged": true, "steps": 5, "energy_change_ev": -0.084, "largest_force_left_ev_per_angstrom": 0.062}, "structure_from_the_learned_potential": {"cubic_cell_side_angstrom": 10.739, "positions_angstrom": {"O": [[1.668, 8.533, 9.995], [0.472, 0.239, 1.976], [7.386, 6.014, 5.88], [1.468, 3.903, 3.088], [1.713, 2.126, 5.964], [4.514, 1.083, 7.521], [0.256, 5.572, 1.35], [3.738, 5.457, 10.539], [4.178, 5.44, 4.133], [7.188, 2.54, 10.645], [0.465, 4.538, 5.886], [8.87, 10.442, 3.184], [0.054, 2.962, 1.06], [0.229, 2.788, 7.948], [2.787, 9.627, 7.822], [8.207, 4.2, 8.922], [5.463, 4.001, 9.161], [1.517, 7.117, 6.044], [8.751, 10.702, 0.14], [4.638, 8.037, 4.687], [9.236, 8.399, 9.697], [0.496, 6.002, 8.155], [10.473, 8.536, 1.895], [6.073, 7.105, 8.432], [0.176, 0.112, 8.611], [0.307, 9.56, 4.348], [5.272, 0.764, 4.972], [4.832, 7.055, 2.138], [6.887, 5.264, 0.294], [4.304, 2.939, 0.55], [9.735, 2.241, 5.675], [7.09, 1.588, 6.683], [9.402, 7.667, 6.132], [2.786, 4.951, 6.826], [8.264, 7.245, 3.688], [4.324, 8.96, 9.983], [2.636, 0.248, 10.144], [3.957, 2.407, 3.357], [7.181, 8.824, 5.546], [2.48, 7.446, 3.339], [7.135, 10.139, 9.003], [7.092, 8.524, 0.492], [9.418, 4.225, 2.993], [6.618, 2.524, 3.318], [5.07, 3.239, 5.922], [5.374, 0.383, 2.308], [2.736, 3.234, 9.281]], "Si": [[4.009, 3.912, 10.021], [4.028, 6.988, 3.6], [0.107, 4.152, 2.204], [5.328, 1.515, 3.474], [2.892, 9.493, 9.463], [5.491, 1.73, 6.381], [0.293, 2.903, 6.332], [8.002, 9.41, 10.166], [6.972, 3.997, 9.96], [7.999, 7.427, 5.298], [1.355, 5.685, 6.807], [10.386, 9.868, 2.881]], "Sr": [[8.787, 6.728, 1.369], [8.69, 1.619, 8.625], [5.114, 5.569, 6.774], [5.384, 0.73, 10.564], [7.934, 3.71, 5.034], [5.567, 9.324, 7.366], [8.44, 6.461, 8.136], [0.113, 6.901, 4.085], [0.388, 8.476, 7.783], [5.337, 4.39, 2.189], [2.578, 9.256, 5.144], [8.937, 10.61, 5.57], [2.265, 1.896, 1.613], [6.463, 9.071, 3.12], [2.16, 6.997, 1.037], [8.644, 1.816, 1.842], [0.507, 4.261, 9.768]], "Y": [[0.127, 10.056, 10.675], [2.935, 3.701, 4.852], [5.458, 7.099, 10.452], [2.167, 1.361, 8.13]]}}, "structure_relaxed_by_dft": {"cubic_cell_side_angstrom": 10.739, "positions_angstrom": {"O": [[1.658, 8.546, 9.986], [0.476, 0.244, 1.979], [7.37, 6.019, 5.883], [1.46, 3.91, 3.097], [1.699, 2.176, 5.983], [4.516, 1.043, 7.509], [0.259, 5.569, 1.352], [3.707, 5.447, 10.525], [4.179, 5.454, 4.144], [7.201, 2.54, 10.619], [0.43, 4.576, 5.905], [8.87, 10.439, 3.171], [0.091, 2.967, 1.028], [0.243, 2.831, 7.986], [2.732, 9.643, 7.807], [8.138, 4.197, 8.846], [5.443, 3.989, 9.173], [1.507, 7.136, 6.05], [8.761, 10.698, 0.145], [4.622, 8.071, 4.663], [9.249, 8.42, 9.69], [0.484, 6.028, 8.164], [10.467, 8.541, 1.908], [6.092, 7.077, 8.463], [0.18, 0.137, 8.632], [0.307, 9.566, 4.347], [5.282, 0.746, 4.945], [4.82, 7.049, 2.137], [6.892, 5.261, 0.27], [4.336, 2.96, 0.592], [9.722, 2.26, 5.747], [7.08, 1.556, 6.673], [9.393, 7.671, 6.117], [2.767, 4.964, 6.85], [8.267, 7.234, 3.681], [4.317, 8.941, 9.906], [2.651, 0.244, 10.138], [3.97, 2.415, 3.365], [7.172, 8.811, 5.528], [2.472, 7.433, 3.339], [7.128, 10.113, 9.013], [7.111, 8.518, 0.501], [9.427, 4.178, 2.973], [6.633, 2.487, 3.311], [5.062, 3.208, 5.929], [5.335, 0.377, 2.28], [2.765, 3.183, 9.311]], "Si": [[4.012, 3.901, 10.053], [4.027, 6.995, 3.604], [0.114, 4.137, 2.189], [5.326, 1.498, 3.452], [2.878, 9.493, 9.442], [5.484, 1.696, 6.369], [0.288, 2.946, 6.368], [8.011, 9.413, 10.175], [6.961, 3.994, 9.938], [7.995, 7.419, 5.286], [1.345, 5.714, 6.819], [10.392, 9.876, 2.883]], "Sr": [[8.799, 6.742, 1.381], [8.708, 1.654, 8.608], [5.128, 5.491, 6.861], [5.38, 0.753, 10.513], [7.937, 3.698, 5.043], [5.57, 9.274, 7.367], [8.45, 6.46, 8.126], [0.114, 6.92, 4.094], [0.351, 8.498, 7.777], [5.379, 4.404, 2.224], [2.578, 9.239, 5.153], [8.889, 10.622, 5.546], [2.296, 1.876, 1.629], [6.461, 9.067, 3.103], [2.163, 7.011, 1.041], [8.663, 1.819, 1.832], [0.638, 4.311, 9.778]], "Y": [[0.13, 10.054, 10.68], [2.954, 3.71, 4.86], [5.467, 7.103, 10.464], [2.145, 1.352, 8.128]]}}, "run_times": ["a learned potential's quench at 7 K/ps in LAMMPS, 4 melts to a run, 4 runs (399 to 402 atoms): 3,106 to 3,152 s each on 4 vCPUs (AMD EPYC).", "a learned potential's quench of 6 small cells in LAMMPS (80 atoms): 171 s on 4 vCPUs (AMD EPYC).", "r²SCAN relaxation, 6 runs (80 to 82 atoms): 47 to 79 s each on 16 vCPUs (AMD EPYC, Intel Xeon).", "r²SCAN single point, 6 runs (80 to 82 atoms): 11 to 24 s each on 16 vCPUs (Intel Xeon).", "HSE06 single point, 6 runs (80 to 82 atoms): 19 to 65 s each on 16 vCPUs (AMD EPYC, Intel Xeon)."]}